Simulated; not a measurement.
{"formula": "Cu19Ge16", "space_group": "P1", "property": "Bader charges", "method": {"name": "r²SCAN, with Bader's analysis of the density", "program": "our DFT code", "known_error": "In our tests on over 100 crystals, our DFT code's and VASP's mean charges of an element differed by 0.01 e in the median, and by about 0.3 e at most, in perchlorates, where our DFT code's match a calculation with all the electrons."}, "notes": ["Sites are numbered by element in the order of the structure's list, and are given only where an element's atoms differ by 0.05 e or more.", "A Bader charge is not an oxidation state: in a salt it's usually smaller, and in an alloy it also counts how the atoms share the space.", "Our own script averages the atoms' charges, and gives any maximum of the density on a bond between two like atoms of a non-metal or metalloid to those atoms.", "Electrons between the atoms, as in an electride, count as an atom's unless the density has a maximum there."], "structure": {"cell": {"a": 6.77, "b": 9.187, "c": 9.249, "alpha": 115.68, "beta": 90.14, "gamma": 90.1}, "sites": [["Cu", "1a", 0, 0, 0], ["Cu", "1a", -0.0012, 0.2415, 0.2622], ["Cu", "1a", 0.0089, 0.4926, 0.5082], ["Cu", "1a", 0.0138, 0.998, 0.505], ["Cu", "1a", 0.0123, 0.248, 0.7488], ["Cu", "1a", 0.0182, 0.7437, 0.2548], ["Cu", "1a", 0.0252, 0.4981, 0.9964], ["Cu", "1a", 0.1728, 0.745, 0.5081], ["Cu", "1a", 0.3499, 0.6212, 0.1264], ["Cu", "1a", 0.502, 0.8737, 0.6305], ["Cu", "1a", 0.5049, 0.617, 0.3812], ["Cu", "1a", 0.5084, 0.37, 0.1288], ["Cu", "1a", 0.5125, 0.1211, 0.8765], ["Cu", "1a", 0.5166, 0.1245, 0.3796], ["Cu", "1a", 0.5112, 0.8718, 0.1264], ["Cu", "1a", 0.5161, 0.3669, 0.6303], ["Cu", "1a", 0.5257, 0.6175, 0.8809], ["Cu", "1a", 0.6739, 0.1218, 0.128], ["Cu", "1a", 0.999, 0.7467, 0.7527], ["Ge", "1a", 0.1675, 0.4707, 0.2483], ["Ge", "1a", 0.1743, 0.0141, 0.7711], ["Ge", "1a", 0.1721, 0.759, 0.9924], ["Ge", "1a", 0.1825, 0.244, 0.502], ["Ge", "1a", 0.3156, 0.1225, 0.1305], ["Ge", "1a", 0.3467, 0.6127, 0.6462], ["Ge", "1a", 0.3499, 0.355, 0.8622], ["Ge", "1a", 0.3558, 0.891, 0.3841], ["Ge", "1a", 0.6707, 0.8588, 0.8632], ["Ge", "1a", 0.6746, 0.3858, 0.3958], ["Ge", "1a", 0.6833, 0.1166, 0.6268], ["Ge", "1a", 0.7071, 0.6163, 0.1288], ["Ge", "1a", 0.8165, 0.7478, 0.5034], ["Ge", "1a", 0.8475, 0.2622, 0.9949], ["Ge", "1a", 0.8479, 0.4947, 0.7538], ["Ge", "1a", 0.8534, 0.9813, 0.2582]], "relaxed_in": "r²SCAN", "starting_structure": "a guess, made by putting other elements into another crystal's structure, and relaxing or resizing it with learned potentials"}, "values": {"mean_charges_e": {"Cu": -0.03, "Ge": 0.04}, "charges_of_unlike_sites_e": {"Cu1": -0.03, "Cu2": -0.03, "Cu3": -0.03, "Cu4": -0.03, "Cu5": -0.07, "Cu6": -0.01, "Cu7": -0.03, "Cu8": -0.04, "Cu9": -0.03, "Cu10": -0.05, "Cu11": -0.02, "Cu12": -0.02, "Cu13": -0.05, "Cu14": -0.03, "Cu15": 0.0, "Cu16": -0.07, "Cu17": -0.04, "Cu18": -0.04, "Cu19": -0.04, "Ge1": 0.0, "Ge2": 0.06, "Ge3": 0.03, "Ge4": 0.07, "Ge5": 0.04, "Ge6": 0.04, "Ge7": 0.06, "Ge8": 0.01, "Ge9": 0.04, "Ge10": 0.04, "Ge11": 0.06, "Ge12": 0.03, "Ge13": 0.05, "Ge14": 0.04, "Ge15": 0.07, "Ge16": 0.02}, "mean_basin_volumes_Å3": {"Cu": 12.4, "Ge": 17.7}}, "ground_state": {"method": "r²SCAN", "program": "our DFT code", "energy_above_hull_meV_per_atom": 112, "magnetic_order": "none"}, "run_times": {"this_property": ["Our DFT code, r²SCAN single point with Bader charges (35 atoms, 180 k-points): 7.1 min on 16 vCPUs (Intel Xeon)."]}}